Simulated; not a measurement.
{"reaction": "ZrCl4 + SiH2Cl2 → ZrHCl3 + SiHCl3", "what": "Exchange of ligands in the gas: Cl on Zr changes places with H on the Si of SiH2Cl2.", "about": "One reaction of two uncharged molecules in the gas. The first is a precursor for atomic layer or chemical vapour deposition, a fragment of one or the product of its earlier exchanges, and the other a co-reactant, etchant, by-product or radical that it may meet. Such reactions run where doses overlap, and are only analogues of those on a surface. The reaction was listed by rule, so the same pair may react faster in another way, and its molecules may never have been made. Each is taken as a monomer, though some, such as BH3 and many of Al's, dimerise. Formulas show which atoms are joined, and no multiple bonds.", "method": {"program": "PySCF 2.15.1, in Gaussian basis sets with density fitting. Elements beyond Kr have scalar-relativistic core potentials, and lighter ones no relativity.", "search": "The learned potential OrbMol-v2 searched each molecule's shapes, conformers and spins. It sought the path from random guesses with the bonds half made, and by drawing the free molecules together, and followed each saddle down on both sides. Isomers of one complex are taken to interconvert freely.", "structures": "The lowest few forms of each molecule and the lowest path's saddles were relaxed in ωB97X-D3(BJ), in def2-TZVP with def2-SVP on C and H. So were that path's intermediates, and the reactants' complex and the deepest one where the potential binds them by over 34 kJ/mol, in one whole spin. That functional also gave the harmonic vibrations (by finite differences), the dipoles, the Mayer bond orders and the Hirshfeld charges, whose free atoms are spherical, spin-restricted Hartree–Fock ones.", "energies": "Single points on those structures in def2-TZVPD, with no counterpoise correction. ωB97M-V is the main method, and each molecule has the spin that is lowest in it. Open shells are unrestricted, and so is a singlet saddle, pair's complex or molecule with a partly filled d shell, where ωB97X-D3(BJ) finds that lower. Those states were tested for stability only in that functional, from which the others start. The d⁰ molecules of Cr, Ru and Os were tested too, unless a doubt says otherwise, but are taken as open shells only where all four functionals prefer that by 8 kJ/mol or more, since exact exchange favours it. Other singlet molecules are restricted and untested. r²SCAN has no exact exchange, and usually puts barriers too low. Spin–orbit coupling is left out, but for the levels of free O, OH and halogen atoms, which are from separate first-order PBE0 runs in our DFT code.", "CCSD(T)": "On restricted Hartree–Fock orbitals with a frozen core, in def2-TZVPP, plus MP2's change on going to def2-QZVPP. It isn't extrapolated to a complete basis. Transition metals' outer s and p shells, and the d shells of Ga to Br and In to I, are correlated in these valence bases with no counterpoise correction, which overbinds their saddles and complexes (by up to 26 kJ/mol, or 39%, in a few tests in MP2).", "thermal_terms": "Ideal gases at 1 bar, of rigid rotors with unscaled harmonic vibrations, each in one conformer. The entropy of modes under about 100 cm⁻¹ is damped by Grimme's formula. All the methods share these terms.", "rates": "Transition-state theory from the free reactants over each saddle, with Eckart's tunnelling. That is in series with their meeting, as hard spheres 5 Å across, and with the products' parting, by detailed balance with such a meeting (or for a single product, with its falling apart at kT/h). They're forward rates, in the limit of high pressure, with any complex in a steady state. An error of 10 kJ/mol changes one eightfold at 300 °C. The shared entropies' error can be tenfold too, and isn't in the spread."}, "known_errors": ["Against measurements on small molecules, ωB97M-V missed three of our five marks. Its reaction enthalpies are off by 7 kJ/mol on average (8%) in 27 cases with no transition metal, which passed, and by 20 (24%) in 14 with one, which missed. Its 16 rates of abstraction are off threefold on average, which passed. Its 12 other rates are off twentyfold, and their changes between like cases by 106%, which missed. The worst are its only two of transition metals: Ti(NMe2)4 with NH3 is ten million times too slow, for no known reason, and Fe(CO)4 with H2, which changes spin, 20,000 times too fast. Its 20 activation energies are off by 7 kJ/mol (42%), which missed. In that order CCSD(T), which lacks that Ti case, is off by 6%, 16%, elevenfold, eightfold and 21%. Four more cases have no calculated rate. Nearly all the rates are of silanes and germanes, and none is of Mo, W, Ru, Rh or Ir, nor of an exchange between centres, a silylation, an addition to an oxo or a transfer of O.", "In 47 random cases with a rate, most of them small, a separate search from other random starts gave one over ten times higher in 1 (2%), by 300,000 times, and over ten times lower in 2.", "DFT refines only the potential's lowest saddle for a stage, unless that fails. "], "molecules": {"ZrCl4": {"spin": "singlet", "reacting_bonds": ["Zr–Cl 2.31 Å, order 1.12"], "charges_e": ["Zr +0.63"], "dipole_D": 0.01, "symmetry_number": 12}, "SiH2Cl2": {"spin": "singlet", "reacting_bonds": ["Si–H 1.47 Å, order 0.94"], "charges_e": ["Si +0.35"], "dipole_D": 1.23, "symmetry_number": 2}, "ZrHCl3": {"spin": "singlet", "reacting_bonds": ["Zr–H 1.82 Å, order 0.98"], "charges_e": ["Zr +0.64"], "dipole_D": 0.07, "symmetry_number": 3}, "SiHCl3": {"spin": "singlet", "reacting_bonds": ["Si–Cl 2.03 Å, order 1.22"], "charges_e": ["Si +0.35"], "dipole_D": 0.83, "symmetry_number": 3}}, "reaction_enthalpy_at_298_K_kJ_mol": {"ωB97M-V": 99.9, "PW6B95-D3(BJ)": 107.5, "PBE0-D3(BJ)": 106.7, "r²SCAN-D4": 110.5, "CCSD(T)": 109.6, "range": "10.6 kJ/mol, 10% of their mean size", "signs": "agree"}, "of_which_zero_point_kJ_mol": -4.2, "reaction_entropy_at_298_K_J_mol_K": 9.1, "ωB97M-V_reaction_free_energy_at_1_bar_kJ_mol": {"100 °C": 96.3, "200 °C": 95.0, "300 °C": 93.5, "400 °C": 92.0}, "paths": [{"whole_spin": "singlet", "tries": 192, "path": "The lowest found. A lower one may exist.", "stages": [{"saddle_between": "the reactants' complex and the products' complex, by descents in DFT", "imaginary_mode_cm-1": "131i", "enthalpy_over_the_free_reactants_at_298_K_kJ_mol": {"ωB97M-V": 95.8, "PW6B95-D3(BJ)": 85.8, "PBE0-D3(BJ)": 88.7, "r²SCAN-D4": 96.0, "CCSD(T)": 98.6, "range": "12.8 kJ/mol, 14% of their mean size", "signs": "agree"}, "of_which_zero_point_kJ_mol": 4.0, "entropy_at_298_K_J_mol_K": -171.5, "parting": ["Zr–Cl 2.57 Å, order 0.54", "Si–H 1.58 Å, order 0.61"], "forming": ["Zr–H 2.03 Å, order 0.31", "Si–Cl 2.30 Å, order 0.72"], "other_bonds_between_the_two": ["Zr–Si 2.97 Å, order 0.21", "Zr–Cl 2.77 Å, order 0.33"], "charge_on_the_first_reactants_atoms_e": -0.07, "structure_Å": "Zr 0.00 0.00 0.00; Cl -1.77 1.45 0.40; Cl -1.06 -2.07 1.10; Cl 1.50 0.24 1.74; Cl 1.22 0.89 -1.77; Cl -1.80 -4.32 -0.84; Si -0.50 -2.74 -1.03; H 0.41 -3.38 -2.00; H 0.71 -1.78 -0.68; Cl -1.55 -1.19 -1.96"}]}], "rates": {"°C": [100, 200, 300, 400], "log10_rate_constant_cm3_per_molecule_and_s": {"ωB97M-V": [-28.8, -25.9, -23.9, -22.5], "PW6B95-D3(BJ)": [-27.4, -24.8, -23.0, -21.7], "PBE0-D3(BJ)": [-27.8, -25.1, -23.3, -21.9], "r²SCAN-D4": [-28.9, -25.9, -23.9, -22.5], "CCSD(T)": [-29.2, -26.2, -24.2, -22.7], "range": [1.8, 1.4, 1.2, 1.0]}, "ωB97M-V_log10_chance_per_collision": [-19.3, -16.3, -14.4, -13.0], "ωB97M-V_limited_at_300_°C_by": "a saddle", "ωB97M-V_tunnelling_factor_at_the_highest_saddle": [1.0, 1.0, 1.0, 1.0]}, "doubts": ["Some of these results are doubtful; see the notes after them."], "notes_on_the_results": {"doubts": ["DFT didn't confirm the potential's lowest saddle for a stage of the singlet path, so the one given is from its next, which was up to 39 kJ/mol higher."]}, "run_times": ["search over shapes, conformers and spins, with the learned potential OrbMol-v2, 4 runs (5 atoms): 13 to 15 s each on 4 vCPUs (AMD EPYC, Intel Xeon).", "ωB97X-D3(BJ) relaxations and vibrations, and single points in four functionals, in PySCF, 3 runs (5 atoms): 83 to 164 s each on 8 vCPUs (AMD EPYC, Intel Xeon).", "ωB97X-D3(BJ) relaxations and vibrations, and single points in four functionals, in PySCF (5 atoms): 66 s on 4 vCPUs (AMD EPYC).", "search for a reaction's path, with the learned potential OrbMol-v2, 2 runs (10 atoms): 233 to 351 s each on 16 vCPUs (AMD EPYC).", "ωB97X-D3(BJ) saddle search and vibrations, and single points in four functionals, in PySCF (10 atoms): 2,665 s on 16 vCPUs (Intel Xeon).", "CCSD(T) in a triple-zeta basis, and MP2 in that and a quadruple-zeta one, in PySCF (10 atoms): 3,557 s on 16 vCPUs (AMD EPYC).", "CCSD(T) in a triple-zeta basis, and MP2 in that and a quadruple-zeta one, in PySCF, 2 runs (5 atoms): 118 to 273 s each on 8 vCPUs (AMD EPYC).", "CCSD(T) in a triple-zeta basis, and MP2 in that and a quadruple-zeta one, in PySCF, 2 runs (5 atoms): 63 to 143 s each on 4 vCPUs (AMD EPYC)."]}